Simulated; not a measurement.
{"formula": "Rb2CaSi4O10", "space_group": "P-1", "property": "orbital make-up of the electronic states", "method": {"name": "r²SCAN, with Löwdin's projections of the states", "program": "our DFT code", "known_error": "In our tests on 61 crystals, our DFT code and VASP agreed within 0.05 eV on a centre and 1 point on a share nine times in ten, but another choice of orbitals often changes a share by 10 to 60% of itself, and typically moves a centre by 0.1 eV, or by 0.3 for an early metal's d and 0.7 for a metal's p."}, "notes": ["Our DFT code projects the states on free atoms' orbitals, made orthogonal by Löwdin's method, and our own script averages over energy, so counts and shares are approximate.", "A shell's centre is the mean energy of the middle 80% of its filled states, over all its element's atoms, and its marks are the means around their 10% and 90% points. Its count includes its share of the bonds, so a formally empty shell has one too.", "What a shell has below the lowest energy that is counted, as in the 2s bands of N, O and F, is left out, so its count can be short.", "Energies are from the valence-band top, and states are counted down to −12 eV, or −17 for Rb 4p. A shell may have gaps between its marks, so its centre is a mean and needn't be a level. Weight in a distant band can pull a mark far out, and the centre too.", "The shares of the highest filled and the lowest empty state are means over any states that are degenerate with them. Those within 0.3 eV can differ, since a flatter band nearby can outweigh that state.", "The empty d shell of Ca is projected on for the shares, and not for the counts.", "The d shell of Ca is wide enough to take in part of the neighbours' states, so its weight in the filled states can be too high.", "These states are calculated without spin–orbit coupling, which would split Rb 4p.", "The remaining notes are on the crystal's structure and ground state.", "The gap in r²SCAN is typically 20 to 30% too narrow, by our tests."], "caution": "Some of these results are doubtful; see the notes after them.", "structure": {"cell": {"a": 7.138, "b": 8.611, "c": 10.363, "alpha": 106.23, "beta": 100.26, "gamma": 110.84}, "sites": [["Rb", "2i", 0.1541, 0.3214, 0.4944], ["Rb", "2i", 0.2078, 0.656, 0.924], ["Ca", "2i", 0.2471, 0.1963, 0.0908], ["Si", "2i", 0.123, 0.8875, 0.2431], ["Si", "2i", 0.2978, 0.6246, 0.3076], ["Si", "2i", 0.3096, 0.1396, 0.7512], ["Si", "2i", 0.4273, 0.822, 0.6366], ["O", "2i", 0.0706, 0.1245, 0.6892], ["O", "2i", 0.0812, 0.9133, 0.096], ["O", "2i", 0.1547, 0.7036, 0.2257], ["O", "2i", 0.193, 0.414, 0.2342], ["O", "2i", 0.2947, 0.9418, 0.6674], ["O", "2i", 0.2984, 0.6814, 0.4725], ["O", "2i", 0.3357, 0.0531, 0.3632], ["O", "2i", 0.3866, 0.2026, 0.9167], ["O", "2i", 0.4381, 0.7195, 0.7402], ["O", "2i", 0.4591, 0.2797, 0.6921]], "relaxed_in": "r²SCAN", "starting_structure": "a guess, made by putting other elements into another crystal's structure, and relaxing or resizing it with learned potentials"}, "values": {"filled_shells": {"Rb 4p": {"electrons_per_atom": 6.0, "centre_eV": -8.63, "lower_mark_eV": -8.9, "upper_mark_eV": -8.2}, "Si 3p": {"electrons_per_atom": 0.9, "centre_eV": -4.57, "lower_mark_eV": -7.6, "upper_mark_eV": -1.5}, "O 2p": {"electrons_per_atom": 5.2, "centre_eV": -2.57, "lower_mark_eV": -6.6, "upper_mark_eV": -0.5}}, "shares_within_0.3_eV_of_the_valence_band_top_percent": {"O 2p": 95, "Si 3p": 2, "Ca 3d": 1, "the rest": 2}, "shares_within_0.3_eV_of_the_conduction_band_bottom_percent": {"O 2p": 2, "Ca 3d": 1, "Si 3p": 1, "the rest": 96}, "shares_of_the_highest_filled_state_percent": {"O 2p": 96, "Si 3p": 1, "the rest": 2}, "shares_of_the_lowest_empty_state_percent": {"Ca 3d": 1, "O 2p": 1, "the rest": 98}}, "ground_state": {"method": "r²SCAN", "program": "our DFT code", "energy_above_hull_meV_per_atom": 0, "magnetic_order": "none"}, "notes_on_the_results": {"notes": ["The highest energy at which Rb 4p holds most of the states is −8.25 eV, with no empty range between that and the next filled states.", "The rest of the states lies in shells that aren't named, such as most elements' outer s, or in no orbital, as between the atoms. At the conduction-band bottom it is so large that the named shells are a poor description. Most metals' empty p shells aren't projected on, so their neighbours' counts and shares take in part of that weight."]}, "run_times": {"this_property": ["Our DFT code, r²SCAN single point with density of states, 2 runs (34 atoms, 48 k-points, 432-point k-mesh for the density of states): 4.7 to 5.1 min each on 16 vCPUs (Intel Xeon).", "Of these, the runs added for the analysis of the shells (methods run: r²SCAN) used 82 vCPU-minutes.", "Of these, the runs added for the analysis of the band edges (methods run: r²SCAN) used 75 vCPU-minutes.", "A calculation may also rest on runs that weren't added for it."]}}